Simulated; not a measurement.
{"formula": "Cu(AsF6)2", "space_group": "P-1", "property": "phonon spectrum", "method": {"name": "harmonic phonons by finite displacements in r²SCAN+rVV10", "program": "The DFT code for the forces and phonopy 4.13 for the interpolation, with our own scripts for the force constants and sums", "known_error": "In our tests of r²SCAN on magnetic insulators, mostly with a U, the highest optical frequency at Γ, without any longitudinal shift, was typically 1% from the measured one and at worst 35% (17 crystals), and the entropy, which lacks the spins' part, up to 22% too low (4)."}, "notes": ["The force constants are from frozen waves at 12 distinct wavevectors, on a superlattice that is at least 10 Å across.", "The LO–TO splitting is from Born charges and ε∞ found by perturbation theory with PBEsol+U, on the crystal as relaxed in PBEsol+U, with a U of 7 eV on Cu, so the longitudinal modes and the highest frequency are less sure than the rest.", "The optical frequencies at Γ are without the shift of the longitudinal modes.", "The sums over the modes are given whether or not the crystal survives to each temperature, and leave out anharmonicity, thermal expansion and the spins' part.", "An instability between the calculated wavevectors could be missed, as could a weak one to a uniform strain.", "The Debye temperature is that of a Debye spectrum with the same mean frequency, and can lie far from the usual one, which rests on the sound waves.", "Wavevectors q are in the reciprocal axes of the conventional cell.", "The remaining notes are on the crystal's structure and ground state.", "Without a U, the gap in r²SCAN+rVV10 of a compound with moments on an open d shell can be several times too narrow.", "r²SCAN+rVV10 can choose the wrong magnetic order, or give one to a crystal that really has none."], "caution": "Some of these results are doubtful; see the notes after them.", "structure": {"cell": {"a": 4.837, "b": 5.073, "c": 8.265, "alpha": 75.58, "beta": 88.39, "gamma": 64.06}, "sites": [["Cu", "1a", 0, 0, 0], ["As", "2i", 0.2326, 0.5075, 0.7368], ["F", "2i", 0.1552, 0.2781, 0.2749], ["F", "2i", 0.1993, 0.2597, 0.936], ["F", "2i", 0.2078, 0.2653, 0.6361], ["F", "2i", 0.2708, 0.7271, 0.8732], ["F", "2i", 0.2893, 0.7388, 0.5685], ["F", "2i", 0.3711, 0.7151, 0.2111]], "relaxed_in": "r²SCAN+rVV10", "starting_structure": "a guess, made by putting other elements into another crystal's structure, and relaxing or resizing it with learned potentials"}, "values": {"has_imaginary_modes": false, "highest_frequency_cm-1": 789, "optical_frequencies_at_gamma_cm-1": [73, 89, 91, 101, 113, 122, 127, 139, 151, 178, 208, 224, 234, 235, 253, 261, 273, 295, 306, 331, 339, 354, 360, 363, 364, 366, 396, 404, 411, 415, 425, 492, 512, 536, 625, 655, 729, 730, 738, 739, 750, 772], "highest_longitudinal_frequency_at_gamma_cm-1": 789, "frequencies_at_zone_boundary_cm-1": {"q = (0, 0, 1/2)": [27, 37, 49, 57, 68, 86, 107, 114, 123, 130, 136, 159, 171, 209, 230, 233, 240, 249, 262, 276, 296, 308, 334, 355, 357, 358, 366, 366, 377, 395, 405, 416, 426, 429, 492, 512, 545, 650, 656, 729, 730, 740, 740, 773, 776], "q = (1/2, 0, 1/2)": [55, 69, 72, 78, 79, 90, 94, 107, 109, 117, 120, 141, 170, 221, 233, 234, 240, 249, 264, 282, 296, 305, 342, 348, 349, 352, 360, 373, 376, 382, 398, 406, 429, 441, 491, 515, 576, 624, 640, 737, 742, 743, 751, 757, 775], "q = (0, 1/2, 0)": [56, 67, 72, 85, 100, 103, 107, 120, 126, 130, 131, 151, 154, 198, 225, 238, 248, 253, 278, 280, 292, 328, 335, 344, 358, 358, 360, 373, 385, 388, 388, 417, 430, 475, 489, 519, 542, 624, 631, 734, 738, 741, 753, 756, 788], "q = (0, 1/2, 1/2)": [58, 71, 77, 80, 93, 107, 108, 123, 124, 128, 141, 145, 153, 201, 217, 240, 248, 255, 272, 279, 295, 336, 339, 347, 354, 361, 362, 368, 381, 386, 395, 416, 427, 477, 490, 518, 545, 625, 627, 735, 739, 747, 751, 762, 776], "q = (1/2, 1/2, 0)": [60, 73, 80, 83, 93, 104, 106, 116, 120, 132, 144, 147, 152, 198, 220, 242, 251, 260, 269, 275, 289, 336, 340, 346, 355, 358, 364, 372, 374, 379, 411, 417, 420, 461, 487, 524, 541, 631, 633, 734, 737, 744, 745, 768, 773], "q = (1/2, 0, 0)": [62, 68, 78, 80, 85, 86, 90, 99, 106, 121, 122, 138, 168, 219, 234, 236, 240, 251, 263, 280, 295, 306, 340, 347, 349, 355, 359, 370, 380, 386, 398, 404, 431, 440, 491, 515, 576, 632, 633, 738, 742, 749, 751, 758, 767], "q = (1/2, 1/2, 1/2)": [65, 68, 80, 91, 97, 100, 104, 110, 119, 128, 145, 146, 155, 199, 224, 239, 252, 260, 268, 276, 289, 334, 339, 343, 356, 357, 364, 369, 376, 379, 414, 415, 420, 459, 487, 525, 542, 629, 635, 733, 738, 742, 745, 770, 772]}, "dispersion_cm-1": {"(ζ, 0, 0)": {"ζ = 0": [0, 0, 0, 73, 89, 92, 101, 113, 122, 128, 139, 170, 178, 208, 225, 233, 235, 253, 261, 273, 295, 306, 331, 341, 354, 363, 364, 366, 370, 396, 404, 415, 425, 427, 492, 512, 553, 633, 655, 729, 738, 739, 749, 772, 778], "ζ = 1/4*": [30, 40, 54, 74, 91, 94, 96, 109, 113, 119, 130, 157, 172, 216, 229, 233, 238, 252, 263, 278, 294, 308, 335, 342, 351, 361, 363, 370, 371, 395, 400, 406, 427, 436, 491, 512, 564, 632, 646, 737, 740, 742, 750, 764, 773], "ζ = 1/2": [62, 68, 78, 80, 85, 86, 90, 99, 106, 121, 122, 138, 168, 219, 234, 236, 240, 251, 263, 280, 295, 306, 340, 347, 349, 355, 359, 370, 380, 386, 398, 404, 431, 440, 491, 515, 576, 632, 633, 738, 742, 749, 751, 758, 767]}, "(0, ζ, 0)": {"ζ = 0": [0, 0, 0, 73, 89, 91, 101, 113, 122, 128, 139, 156, 178, 213, 226, 233, 237, 253, 261, 273, 299, 306, 337, 353, 357, 363, 364, 366, 385, 396, 404, 411, 415, 425, 512, 523, 538, 630, 655, 729, 732, 739, 744, 772, 787], "ζ = 1/4*": [36, 38, 76, 81, 88, 95, 106, 115, 119, 123, 140, 154, 166, 207, 223, 237, 243, 252, 267, 284, 292, 322, 336, 347, 356, 362, 364, 369, 385, 391, 394, 415, 423, 442, 508, 521, 540, 626, 645, 732, 735, 743, 746, 763, 788], "ζ = 1/2": [56, 67, 72, 85, 100, 103, 107, 120, 126, 130, 131, 151, 154, 198, 225, 238, 248, 253, 278, 280, 292, 328, 335, 344, 358, 358, 360, 373, 385, 388, 388, 417, 430, 475, 489, 519, 542, 624, 631, 734, 738, 741, 753, 756, 788]}, "(0, 0, ζ)": {"ζ = 0": [0, 0, 0, 73, 89, 91, 101, 113, 122, 127, 139, 155, 178, 208, 227, 233, 235, 253, 261, 275, 298, 306, 335, 352, 359, 363, 364, 366, 372, 396, 406, 415, 425, 425, 493, 512, 545, 652, 655, 729, 730, 739, 741, 772, 773], "ζ = 1/4*": [18, 22, 32, 67, 77, 93, 103, 114, 122, 129, 137, 157, 175, 209, 229, 233, 236, 252, 261, 276, 296, 307, 334, 353, 358, 361, 364, 366, 375, 396, 405, 415, 425, 427, 493, 512, 545, 651, 655, 729, 730, 739, 740, 772, 775], "ζ = 1/2": [27, 37, 49, 57, 68, 86, 107, 114, 123, 130, 136, 159, 171, 209, 230, 233, 240, 249, 262, 276, 296, 308, 334, 355, 357, 358, 366, 366, 377, 395, 405, 416, 426, 429, 492, 512, 545, 650, 656, 729, 730, 740, 740, 773, 776]}}, "density_of_states": {"bin_width_cm-1": 40, "percent_of_modes": [1, 6, 12, 8, 2, 6, 8, 4, 10, 11, 6, 1, 4, 2, 1, 3, 1, 0, 10, 4]}, "mean_frequency_cm-1": 347, "mean_frequency_by_element_cm-1": {"Cu": 203, "As": 343, "F": 359}, "debye_temperature_of_the_mean_frequency_K": 665, "widest_gap_cm-1": 72, "branch_groups": [{"branches": 13, "range_cm-1": [0, 178], "kinetic_energy_percent": {"F": 70, "As": 19, "Cu": 12}}, {"branches": 21, "range_cm-1": [197, 478], "kinetic_energy_percent": {"F": 84}}, {"branches": 3, "range_cm-1": [487, 576], "kinetic_energy_percent": {"F": 95}}, {"branches": 2, "range_cm-1": [619, 657], "kinetic_energy_percent": {"F": 93}}, {"branches": 6, "range_cm-1": [729, 789], "kinetic_energy_percent": {"F": 78, "As": 22}}], "zero_point_energy_meV_per_atom": 64.4, "vibrational_free_energy_meV_per_atom": {"50 K": 64, "100 K": 62, "200 K": 51, "298 K": 32, "600 K": -61, "1000 K": -240}, "vibrational_entropy_J_per_K_mol_atoms": {"50 K": 2.1, "100 K": 6.3, "200 K": 14.7, "298 K": 21.7, "600 K": 36.7, "1000 K": 48.8}, "isochoric_heat_capacity_J_per_K_mol_atoms": {"50 K": 3.9, "100 K": 8.7, "200 K": 15.6, "298 K": 19.2, "600 K": 23.1, "1000 K": 24.2}, "isochoric_specific_heat_at_298_K_J_per_g_K": 0.654, "mean_on_site_force_constant_N_per_m": {"Cu": 207, "As": 813, "F": 195}, "rms_displacement_along_one_axis_at_298_K_Å": null, "rms_displacement_along_one_axis_at_0_K_Å": null, "rms_displacement_by_axis_at_298_K_Å": null}, "ground_state": {"method": "r²SCAN+rVV10", "program": "dft", "energy_above_hull_meV_per_atom": 0, "magnetic_order": "antiferromagnetic"}, "notes_on_the_results": {"notes": ["No mode is imaginary at the wavevectors that were calculated. Between them the interpolation dips to 5i cm⁻¹ in a few modes, which is probably its own error.", "The zone's boundary is listed only where a wave doubles the cell. The softest mode there has 51% of its kinetic energy on F, 33% on As and 17% on Cu, and moves the atoms mostly along b.", "The displacements are unsettled and may be far off, and the sums at 50 to 200 K are less sure than the rest, since they rest on the longest waves, which the interpolation makes too soft.", "The forces are those of its calculated antiferromagnetic order at 0 K.", "The dispersion's lines are in the reciprocal axes of the conventional cell, and run from Γ up to the wave that doubles the primitive cell. A point with * is interpolated, which is least sure for the lowest branches, and can make a real mode imaginary. At ζ = 0 the longitudinal modes have their shift for that direction. Here the interpolation may well make the lowest modes too soft."]}, "run_times": {"this_property": ["r²SCAN+rVV10 single point, 309 runs (spin-polarised): from 41 s (30 atoms, 96 k-points) to 4.5 min (60 atoms, 48 k-points) on 16 vCPUs, summing to 9.1 h.", "PBEsol+U single point, 2 runs (30 atoms, 36 k-points, spin-polarised): 10 to 12 s each on 16 vCPUs (AMD EPYC).", "PBEsol+U search for the lowest filling of the orbitals (30 atoms, 8 k-points, spin-polarised, light settings): 83 s on 4 vCPUs (AMD EPYC).", "PBEsol+U relaxation, 3 runs (30 atoms, spin-polarised): from 17 s (24 k-points, 2 steps) to 61 s (36 k-points, 21 steps) on 16 vCPUs (AMD EPYC), summing to 1.9 min.", "PBEsol+U single point with band energies, 2 runs (30 atoms, 112 k-points, spin-polarised): 35 s (bands at 29 k-points) and 42 s (bands at 68 k-points) on 16 vCPUs (AMD EPYC).", "PBEsol+U DFPT permittivity and Born charges with their ground state (30 atoms, 40 k-points, further k-points of its own for the field's response, spin-polarised): 77 s on 16 vCPUs (AMD EPYC).", "phonopy, phonon spectrum and thermal properties from given force constants (15 atoms): 11 s on 4 vCPUs (AMD EPYC).", "phonopy, phonon density of states from given force constants (15 atoms): 5 s on 4 vCPUs (AMD EPYC).", "phonopy, phonon dispersion from given force constants (15 atoms): 2 s on 4 vCPUs (AMD EPYC).", "Together these used 147 vCPU-hours."]}}